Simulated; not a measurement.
{"material": "Fddd Ag₂SO₄(011) on F-43m InP(110)", "family": "junctions of semiconductors and insulators", "design": {"substrate": "InP", "film": "Ag2SO4", "fit": 1}, "method": "One abrupt interface between two stoichiometric slabs in vacuum, at 0 K, with the film strained to the substrate. Indices are on the axes of each space group's standard setting. Each crystal was relaxed beforehand in r²SCAN+rVV10 in VASP. The learned potential PET-MAD ranked its faces and endings, and with D3 chose the arrangement, and but for magnetic metals and some other magnets set the film's thinning and inner displacements and each slab's far face, which DFT holds as they are. r²SCAN+rVV10 in our DFT code (PAW, 480 eV, dipole correction) relaxed up to 6 Å on each side of the interface, and the same atoms of each slab alone, for up to three pairs of endings. The values are those of the pair with the highest work of separation less the cost of its two cuts, which is the potential's less what the bare slabs gain in DFT. Band edges are those of the unstrained bulk crystals in HSE06, plus any spin–orbit shift from r²SCAN in VASP, lined up by the atoms' potentials in each slab's middle, and followed to the interface along any field there.", "check_against_measurements": {"summary": "The valence offsets were compared with published measurements on 103 pairs, whatever face was measured, and the conduction offsets on 40, many of them derived from measured gaps. They were 0.91 and 0.93 eV off (root mean square). Half of the valence offsets were within 0.38 eV, but 19 missed by over 1 eV, and the worst by 3.9 eV. Sorted afterwards, those with a face that is said to be made neutral by a partly filled plane, or with a warning of a field, did no better than predicting no change, and those with a gap of over 6 eV were about 1.2 eV off. The work and the dipole are unchecked. About a fifth of the library was added after this comparison: most of its magnets, ordered alloys and semimetals, every crystal of over 24 atoms, and those with Pr, Nd or a noble gas.", "properties": {"valence offset": {"bar": "missed, with a mean error in a change of 0.92 eV, against a bar of 0.35 and 1.76 for predicting no change", "least_change_taken_as_resolved": "0.95 eV"}, "conduction offset": {"bar": "missed, with a mean error in a change of 0.70 eV, against a bar of 0.35 and 1.42 for predicting no change", "least_change_taken_as_resolved": "0.95 eV"}}}, "known_limit": "Our DFT code often warns that a k-mesh, which is shifted off Γ, lacks the crystal's symmetry. For 107 bulk crystals with that warning, the HSE06 gaps were within 0.1 eV of VASP's. Its effect on the slabs is untested.", "warnings": ["Nothing tests how far the two crystals would react in time, or whether this interface could be grown. Other faces, endings or oxygen contents can give very different values."], "caution": "Some of these results are doubtful; see the notes after them.", "substrate": {"formula": "InP", "space_group": "F-43m", "lattice_lengths_A": [5.886, 5.886, 5.886], "face": "(110)", "cells_in_the_ending": 1, "outer_planes_before_relaxing": "InP, InP at 2.1 Å", "on_the_relaxed_bare_face": "each element's outermost atom lies at a depth of 0.0 Å for P and 0.7 Å for In", "hse06_gap_eV": 1.38, "r2scan_rvv10_gap_without_spin_orbit_coupling_eV": 1.06, "spin_orbit_coupling_included": true, "bare_ionisation_energy_eV": 5.62, "bare_electron_affinity_eV": 4.23}, "film": {"formula": "Ag2SO4", "space_group": "Fddd", "lattice_lengths_A": [5.774, 10.155, 12.617], "face": "(011)", "cells_in_the_ending": 1, "outer_planes_before_relaxing": "Ag₂O₂, S₂O₄ at 1.4 Å, Ag₂O₂ at 2.8 Å", "on_the_relaxed_bare_face": "each element's outermost atom lies at a depth of 0.0 Å for O, 0.4 Å for Ag and 1.1 Å for S", "note": "The lattice lengths are the unstrained crystal's, and the bare levels the strained film's.", "hse06_gap_eV": 3.16, "r2scan_rvv10_gap_without_spin_orbit_coupling_eV": 1.77, "spin_orbit_coupling_included": true, "bare_ionisation_energy_eV": 7.11, "bare_electron_affinity_eV": 3.95}, "fit": "1 cell of Ag₂SO₄(011) on 2 of InP(110), with [100] along [001], in 49.0 Å² and 114 atoms; the film is strained by +2.8% and +1.9% in the plane and −4.3% along its normal", "values": {"valence_offset_eV": -1.56, "conduction_offset_eV": 0.22, "work_of_separation_J_per_m2": 1.16, "shortest_distance_across_A": 2.19, "interface_dipole_eV": -0.06, "alignment": "straddling (type I), with the lower conduction edge in InP and the higher valence edge in InP"}, "standard_errors": {}, "definitions": {"valence_offset_eV": "The film's valence edge less the substrate's.", "conduction_offset_eV": "The film's conduction edge less the substrate's.", "work_of_separation_J_per_m2": "The energy to part the interface into two relaxed slabs, with the film still strained.", "shortest_distance_across_A": "The shortest distance between an atom of the substrate and one of the film.", "interface_dipole_eV": "How far joining raises the film's levels against the substrate's, from where a common vacuum level puts them."}, "search": ["the learned potential PET-MAD, with D3's dispersion, relaxed 32 placings, and has a work of separation of 1.15 J/m² for this one", "InP ends, before relaxing and in one cell of its face, in InP, InP at 2.1 Å", "Ag₂SO₄ ends, before relaxing and in one cell of its face, in Ag₂O₂, S₂O₄ at 1.4 Å, Ag₂O₂ at 2.8 Å"], "other_endings": [], "bonding": "shortest distance across 2.19 Å (O–In, the film's atom first); contacts within 1.17 times their covalent radii and 0.7 Å of both atoms' shortest: O–In 4.1 per nm² at 2.19–2.26 Å, Ag–P 4.1 per nm² at 2.32–2.36 Å", "structure": {"cell_A": [[0.0, 5.886, 0.0], [-8.324, 0.0, 0.0], [0.0, 0.0, 53.76]], "symbols": "In P In P In P In P In P In P In P In P In P In P In P In P In P In P In P In P In P In P In P In P In P In P Ag Ag O O O O S S O O O O Ag Ag Ag Ag O O O O S S O O O O Ag Ag Ag Ag O O O O S S O O O O Ag Ag Ag Ag O O O O S S O O O O Ag Ag Ag Ag O O O O S S O O O O Ag Ag", "substrate_atoms": 44, "positions_from_the_learned_potential_A": [[-4.16, 5.47, 7.29], [-2.08, 4.23, 6.63], [-2.08, 2.93, 8.85], [-4.16, 1.47, 8.95], [-4.16, 5.87, 11.05], [-2.08, 4.38, 10.99], [-2.08, 2.94, 13.09], [-4.16, 1.47, 13.09], [-4.16, 0.0, 15.17], [-2.08, 4.41, 15.17], [-2.08, 2.94, 17.26], [-4.16, 1.47, 17.26], [-4.16, 0.0, 19.34], [-2.08, 4.41, 19.34], [-2.08, 2.94, 21.42], [-4.16, 1.47, 21.42], [-4.17, 0.0, 23.5], [-2.09, 4.42, 23.48], [-2.1, 2.97, 25.59], [-4.16, 1.48, 25.58], [-4.16, 5.7, 27.5], [-2.07, 4.33, 27.71], [-0.0, 5.47, 7.29], [-6.24, 4.23, 6.63], [-6.24, 2.93, 8.85], [-8.32, 1.47, 8.95], [-8.32, 5.87, 11.05], [-6.24, 4.38, 10.99], [-6.24, 2.94, 13.09], [0.0, 1.47, 13.09], [0.0, 0.0, 15.17], [-6.24, 4.41, 15.17], [-6.24, 2.94, 17.26], [0.0, 1.47, 17.26], [0.0, 0.0, 19.34], [-6.24, 4.41, 19.34], [-6.24, 2.94, 21.42], [0.0, 1.47, 21.42], [-0.0, 5.88, 23.51], [-6.25, 4.41, 23.48], [-6.24, 2.94, 25.57], [-0.02, 1.51, 25.57], [-0.06, 5.78, 27.51], [-6.29, 4.42, 27.6], [-7.16, 4.58, 46.72], [-3.0, 2.83, 46.73], [-8.0, 0.67, 47.11], [-3.82, 0.85, 47.13], [-2.47, 4.92, 46.22], [-6.64, 2.48, 46.21], [-7.84, 1.62, 46.0], [-3.67, 5.8, 46.01], [-0.71, 2.5, 45.89], [-4.87, 4.92, 45.89], [-3.51, 0.66, 44.72], [-7.68, 0.87, 44.71], [-4.92, 2.75, 44.57], [-0.77, 4.67, 44.57], [-1.66, 1.6, 43.55], [-5.82, 5.86, 43.56], [-3.02, 3.6, 43.34], [-7.18, 3.84, 43.34], [-5.83, 2.15, 42.27], [-1.7, 5.32, 42.28], [-2.91, 4.46, 42.13], [-7.05, 2.99, 42.13], [-4.13, 5.29, 42.0], [-8.25, 2.13, 41.99], [-6.94, 3.85, 40.93], [-2.77, 3.61, 40.92], [-8.22, 0.01, 40.82], [-4.05, 1.54, 40.8], [-5.01, 4.5, 39.66], [-0.86, 2.97, 39.68], [-6.28, 0.65, 39.55], [-2.13, 0.89, 39.56], [-0.78, 5.1, 38.48], [-4.98, 2.38, 38.5], [-6.18, 1.52, 38.35], [-2.0, 0.05, 38.35], [-7.41, 2.35, 38.21], [-3.2, 5.07, 38.2], [-1.89, 0.91, 37.14], [-6.04, 0.67, 37.14], [-3.16, 2.95, 37.03], [-7.32, 4.48, 37.02], [-8.28, 1.55, 35.88], [-4.13, 0.03, 35.89], [-1.23, 3.6, 35.77], [-5.41, 3.84, 35.77], [-4.05, 2.15, 34.7], [-8.25, 5.32, 34.71], [-1.13, 4.46, 34.57], [-5.27, 2.99, 34.56], [-2.35, 5.29, 34.43], [-6.47, 2.13, 34.42], [-5.15, 3.86, 33.36], [-1.0, 3.61, 33.35], [-6.12, 0.12, 33.27], [-1.93, 1.44, 33.49], [-3.02, 3.98, 32.02], [-7.33, 3.36, 32.05], [-4.32, 5.6, 31.14], [-0.13, 1.34, 31.82], [-7.13, 5.39, 30.97], [-2.94, 1.72, 31.22], [-4.19, 1.09, 30.69], [-0.06, 0.27, 30.8], [-5.36, 1.88, 31.14], [-1.22, 5.29, 30.82], [-8.31, 1.0, 29.45], [-4.11, 1.19, 29.19], [-1.69, 2.83, 29.5], [-6.15, 3.06, 29.45]], "relaxed_positions_A": [[-4.16, 5.47, 7.29], [-2.08, 4.23, 6.63], [-2.08, 2.93, 8.85], [-4.16, 1.47, 8.95], [-4.16, 5.87, 11.05], [-2.08, 4.38, 10.99], [-2.08, 2.94, 13.09], [-4.16, 1.47, 13.09], [-4.16, 0.0, 15.17], [-2.08, 4.41, 15.17], [-2.08, 2.94, 17.26], [-4.16, 1.47, 17.26], [-4.16, 0.0, 19.34], [-2.08, 4.41, 19.34], [-2.08, 2.94, 21.42], [-4.16, 1.47, 21.42], [-4.17, 0.01, 23.5], [-2.1, 4.42, 23.5], [-2.11, 2.98, 25.6], [-4.17, 1.47, 25.6], [-4.19, 5.69, 27.52], [-2.1, 4.32, 27.75], [-0.0, 5.47, 7.29], [-6.24, 4.23, 6.63], [-6.24, 2.93, 8.85], [-8.32, 1.47, 8.95], [-8.32, 5.87, 11.05], [-6.24, 4.38, 10.99], [-6.24, 2.94, 13.09], [0.0, 1.47, 13.09], [0.0, 0.0, 15.17], [-6.24, 4.41, 15.17], [-6.24, 2.94, 17.26], [0.0, 1.47, 17.26], [0.0, 0.0, 19.34], [-6.24, 4.41, 19.34], [-6.24, 2.94, 21.42], [0.0, 1.47, 21.42], [-0.01, 5.89, 23.5], [-6.25, 4.42, 23.49], [-6.25, 2.95, 25.58], [-0.03, 1.51, 25.58], [-0.08, 5.78, 27.51], [-6.32, 4.39, 27.66], [-7.09, 4.57, 46.73], [-2.93, 2.83, 46.74], [-7.92, 0.66, 47.12], [-3.75, 0.85, 47.14], [-2.4, 4.92, 46.22], [-6.56, 2.48, 46.22], [-7.77, 1.61, 46.01], [-3.6, 5.79, 46.02], [-0.63, 2.49, 45.9], [-4.79, 4.92, 45.9], [-3.44, 0.66, 44.73], [-7.61, 0.86, 44.72], [-4.85, 2.74, 44.58], [-0.69, 4.67, 44.58], [-1.58, 1.59, 43.56], [-5.75, 5.86, 43.57], [-2.95, 3.59, 43.35], [-7.11, 3.83, 43.35], [-5.75, 2.15, 42.27], [-1.63, 5.31, 42.29], [-2.83, 4.46, 42.14], [-6.98, 2.99, 42.14], [-4.06, 5.29, 42.01], [-8.18, 2.12, 41.99], [-6.87, 3.85, 40.93], [-2.7, 3.61, 40.93], [-8.14, 0.0, 40.82], [-3.97, 1.53, 40.81], [-4.94, 4.49, 39.67], [-0.78, 2.97, 39.68], [-6.21, 0.65, 39.56], [-2.06, 0.89, 39.56], [-0.7, 5.09, 38.49], [-4.9, 2.37, 38.5], [-6.11, 1.51, 38.36], [-1.92, 0.04, 38.35], [-7.33, 2.35, 38.22], [-3.12, 5.07, 38.21], [-1.82, 0.91, 37.15], [-5.97, 0.67, 37.15], [-3.09, 2.95, 37.04], [-7.24, 4.47, 37.03], [-8.21, 1.55, 35.89], [-4.06, 0.03, 35.9], [-1.16, 3.59, 35.78], [-5.33, 3.83, 35.78], [-3.97, 2.15, 34.71], [-8.18, 5.31, 34.72], [-1.05, 4.46, 34.58], [-5.2, 2.99, 34.57], [-2.28, 5.29, 34.44], [-6.4, 2.12, 34.43], [-5.07, 3.86, 33.37], [-0.92, 3.6, 33.37], [-6.08, 0.11, 33.21], [-1.94, 1.44, 33.44], [-2.96, 3.95, 32.0], [-7.26, 3.35, 32.05], [-4.29, 5.56, 31.13], [-0.1, 1.32, 31.87], [-7.1, 5.39, 30.98], [-2.93, 1.7, 31.21], [-4.18, 1.07, 30.7], [-0.04, 0.26, 30.83], [-5.35, 1.83, 31.21], [-1.2, 5.27, 30.87], [-8.31, 0.99, 29.48], [-4.16, 1.2, 29.21], [-1.63, 2.79, 29.48], [-6.26, 2.91, 29.45]], "largest_force_eV_per_A": 0.049}, "notes_on_the_results": {"warnings": ["The joined cell has rearranged, moving an atom of Ag in Ag₂SO₄ by 1.8 Å, and another search could end elsewhere."]}, "run_times": ["structure search with the learned potential PET-MAD and D3 (114 atoms): 405 s on 16 vCPUs (AMD EPYC).", "r²SCAN+rVV10 potentials and edges of a bulk crystal in our DFT code, 2 runs (2 to 14 atoms): 7 to 13 s each on 16 vCPUs (AMD EPYC, Intel Xeon).", "HSE06 band edges of a bulk crystal in our DFT code, 2 runs (2 to 14 atoms): 19 to 24 s each on 16 vCPUs (AMD EPYC, Intel Xeon).", "r²SCAN+rVV10 relaxation of a slab in our DFT code, 3 runs (44 to 114 atoms): 35 to 598 s each on 16 vCPUs (AMD EPYC, Intel Xeon).", "r²SCAN+rVV10 single point of a slab in our DFT code, 3 runs (44 to 114 atoms): 25 to 105 s each on 16 vCPUs (AMD EPYC)."]}